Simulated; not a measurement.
{"property": "how strain changes a point defect's energies", "host": "zircon-type HfSiO4", "formula": "HfSiO4", "defect": "B on a site of Si paired with N on a site of O", "symbol": "B_Si–N_O", "method": "Plane-wave PAW DFT, in a supercell of 180 sites with one k-point away from Γ, Gaussian smearing of 0.01 eV and no symmetry, at 0 K and without vibrations, dispersion or spin–orbit coupling. Each charge starts from its own lowest site, structure and spin, which a search of many sites, rebonded shapes and random moves had found in r²SCAN and HSE06, without strain and with an older build. HSE06 relaxed the atoms to 0.005 eV/Å without strain, and to 0.01 at each strain of the series. DD-r²SCAN and r²SCAN each moved the atoms again, without strain. Each method has its own lattice and elastic constants, and its cutoff's middle is 510 eV in HSE06, 570 eV in DD-r²SCAN and 570 eV in r²SCAN. DD-r²SCAN is a dielectric-dependent global hybrid on r²SCAN, whose 26.9% of exact exchange is the inverse of r²SCAN's optical permittivity. Each relaxed cell was searched for lower electronic states, with an open shell's net spin held. A strained one starts from the unstrained structure and magnetic order, so another form may come lower under strain. Dipoles come from the stress less the perfect supercell's, averaged over the defect's own symmetry. Charged formation energies have Kumagai and Oba's correction, with r²SCAN's static permittivity and its slope in the strain. Their dipoles take the band edge's own slope, in place of the program's estimated offset.", "known_error": "Against measurements, and as a share of their mean size, HSE06 missed the volumes of 12 dopants in Si, Ge, GaAs and diamond by 20% on average, the pressure shifts of 16 levels in Si, Ge, GaAs and InP by 19%, and the traceless dipoles of 6 defects in Si and diamond by 26%, with every clear sign right. Most of those levels' shifts are largely the band's own. No other host was checked, and so no oxide or nitride.", "definitions": "Strain and stress are positive in tension. The conventional cell's a lies along x and its b in the plane of x and y, and tensors are listed as xx, yy, zz, yz, xz and xy. The elastic dipole is minus the formation energy's slope in the strain, with the atoms' chemical potentials fixed. The relaxation volume is that energy's slope in the pressure, where 1 Å³ is 6.24 meV/GPa. It's the crystal's change of volume at a fixed number of sites. An atom's listed neighbours are only its nearest, and may leave out bonds that are over about a tenth longer. A charged defect's values depend on where its electrons go, and have the Fermi level tied to the valence band's top unless they name the conduction band. Where a strain splits either edge, dipoles and slopes take its mean, while the series takes the highest valence state and the lowest conduction one. Under biaxial strain the crystal is a film on the named plane with a free face, and under uniaxial stress a bar along the named direction with free sides, both by linear elasticity. Slopes are for the printed orientation under each equivalent plane or direction. The series takes at each sign the one that lowers the energy most, as if the defect could turn. Each charge is oriented and turned by itself, so the difference of two charges' printed slopes needn't be a level's. The values hold only for the printed form and its copies under the host's symmetry. Any form on an unlike site or along an unlike bond wasn't strained, though it can lie close in energy and have slopes of the other sign.", "notes": ["At the charge -2: In the search this pair lay above its separated parts at every Fermi level, so it isn't bound, and would last only while they can't move.", "By the search it can also take the charge +1, +3 and +4, at which it wasn't strained.", "All the methods share a supercell and k-point that needn't have the host's symmetry. Where an unpaired electron has nearly equal orbitals to choose from, that can pick one or turn the dipole."], "host_crystal": {"space_group": "I4_1/amd", "a_b_c_Å": {"HSE06": [6.591, 6.591, 5.958], "DD-r²SCAN": [6.552, 6.552, 5.937], "r²SCAN": [6.581, 6.581, 5.971]}, "volume_per_atom_Å3": {"HSE06": 10.78, "DD-r²SCAN": 10.62, "r²SCAN": 10.78}, "bulk_modulus_GPa": {"HSE06": 231, "DD-r²SCAN": 248, "r²SCAN": 235}, "elastic_constants_in_HSE06_GPa": {"C11": 438, "C12": 66, "C13": 155, "C33": 507, "C44": 116, "C66": 53}, "band_gap_eV": {"HSE06": 7.24, "DD-r²SCAN": 8.67, "r²SCAN": 5.99}, "gap_under_pressure_meV_per_GPa": {"HSE06": 24.6, "DD-r²SCAN": 24.3, "r²SCAN": 24.8}, "dipole_to_add_per_unit_charge_for_the_conduction_band_in_HSE06_eV": [5.8, 5.8, 5.3, 0.0, 0.0, 0.0]}, "states": [{"charge": -1, "net_spin_μB": 1, "structure_in_HSE06": {"point_group_within_0.04_Å": "m", "in_words": "One B has 3 O at 1.50 to 1.51 Å and 1 N at 1.55 Å, and lies on a site of Si, which in the perfect crystal has 4 neighbours at a mean 1.62 Å. One N has 1 B at 1.55 Å and 2 Hf at 2.18 to 2.24 Å, and lies 0.15 Å from a site of O, which in the perfect crystal has 3 neighbours at a mean 2.00 Å. The largest moments, in μB, are 0.75 on N.", "nearest_atoms_Å": ["N 0.00 -0.60 0.48", "B 0.00 0.60 -0.49", "O -1.15 0.60 -1.45", "O 1.15 0.60 -1.46", "O 0.00 1.73 0.51", "Hf 0.00 -2.72 1.01", "Hf 0.00 0.55 2.41"]}, "Bader_charges_and_volumes_in_HSE06": "B +2.38 e and 1.4 Å³; N -1.38 e and 13.8 Å³; the perfect host's Hf +2.85 e and 9.4 Å³; the perfect host's O -1.54 e and 13.1 Å³; the perfect host's Si +3.30 e and 2.8 Å³", "elastic_dipole_eV": {"HSE06": [-7.1, -2.8, -9.1, -1.1, 0.0, 0.0], "DD-r²SCAN": [-7.4, -2.6, -9.3, -1.2, 0.0, 0.0], "r²SCAN": [-7.1, -2.8, -8.9, -1.1, 0.0, 0.0]}, "relaxation_volume_Å3": {"HSE06": -4.0, "DD-r²SCAN": -3.9, "r²SCAN": -4.0}, "relaxation_volume_with_the_Fermi_level_at_the_conduction_band_Å3": {"HSE06": -8.0, "DD-r²SCAN": -7.8, "r²SCAN": -8.0}, "slopes_of_the_formation_energy": {"meV_per_%_of_biaxial_strain": {"(0 0 1)": {"HSE06": 42, "DD-r²SCAN": 43, "r²SCAN": 43}}, "meV_per_%_of_strain_under_uniaxial_stress": {"[1 0 0]": {"HSE06": 43, "DD-r²SCAN": 45, "r²SCAN": 43}, "[0 1 0]": {"HSE06": -2, "DD-r²SCAN": -5, "r²SCAN": -2}}}}, {"charge": -2, "net_spin_μB": 0, "structure_in_HSE06": {"point_group_within_0.1_Å": "m", "in_words": "One B has 1 N at 1.50 Å and 3 O at 1.52 to 1.53 Å, and lies on a site of Si, which in the perfect crystal has 4 neighbours at a mean 1.62 Å. One N has 1 B at 1.50 Å and 2 Hf at 2.00 to 2.09 Å, and lies on a site of O, which in the perfect crystal has 3 neighbours at a mean 2.00 Å.", "nearest_atoms_Å": ["B 0.00 -0.57 -0.48", "N 0.00 0.57 0.49", "O 0.00 -1.78 0.45", "O -1.15 -0.62 -1.50", "O 1.15 -0.62 -1.50", "Hf 0.00 2.52 0.95", "Hf 0.00 -0.53 2.26"]}, "Bader_charges_and_volumes_in_HSE06": "B +2.38 e and 1.4 Å³; N -1.87 e and 14.4 Å³", "elastic_dipole_eV": {"HSE06": [-2.8, -2.4, -3.1, 1.1, 0.0, 0.0], "DD-r²SCAN": [-3.0, -2.7, -3.3, 1.2, 0.0, 0.0], "r²SCAN": [-2.8, -2.5, -3.1, 1.1, 0.0, 0.0]}, "relaxation_volume_Å3": {"HSE06": -1.9, "DD-r²SCAN": -1.9, "r²SCAN": -1.9}, "relaxation_volume_with_the_Fermi_level_at_the_conduction_band_Å3": {"HSE06": -9.8, "DD-r²SCAN": -9.7, "r²SCAN": -9.8}, "slopes_of_the_formation_energy": {"meV_per_%_of_biaxial_strain": {"(0 0 1)": {"HSE06": 33, "DD-r²SCAN": 36, "r²SCAN": 34}}, "meV_per_%_of_strain_under_uniaxial_stress": {"[1 0 0]": {"HSE06": 18, "DD-r²SCAN": 19, "r²SCAN": 18}, "[0 1 0]": {"HSE06": 14, "DD-r²SCAN": 15, "r²SCAN": 14}}}}], "levels": [{"transition": "(-1/-2)", "above_the_valence_band_eV": {"HSE06": 3.55, "DD-r²SCAN": 4.47, "r²SCAN": 2.7}, "growth_of_its_distance_from_the_valence_band_meV_per_GPa": {"HSE06": 14, "DD-r²SCAN": 12, "r²SCAN": 13}, "growth_of_its_distance_from_the_conduction_band_meV_per_GPa": {"HSE06": 11, "DD-r²SCAN": 12, "r²SCAN": 11}}], "agreement_of_the_methods": "Each of the defect's volumes and slopes has 3 methods. Of the 11 that aren't close to zero, they agree on every sign, and their range is a median 5% of the largest size. They agree on the order of the charges' volumes.", "series_in_HSE06": {"hydrostatic_pressure": {"volume_change_%": [-1.5, 0.0, 1.5], "pressure_GPa": [3.61, 0.0, -3.33], "band_gap_eV": [7.323, 7.238, 7.152], "charge_-1": {"change_in_formation_energy_meV": [-93, 0, 83], "mean_distance_from_B_to_its_3_nearest_O_Å": [1.496, 1.503, 1.509], "mean_distance_from_N_to_its_1_nearest_B_Å": [1.541, 1.548, 1.555]}, "charge_-2": {"change_in_formation_energy_meV": [-48, 0, 31], "mean_distance_from_B_to_its_1_nearest_N_Å": [1.49, 1.496, 1.502], "mean_distance_from_N_to_its_1_nearest_B_Å": [1.49, 1.496, 1.502]}, "(-1/-2)_above_the_valence_band_eV": [3.591, 3.546, 3.494]}, "biaxial_strain_on_(0 0 1)": {"strain_%": [-2.0, -1.0, 0.0, 1.0, 2.0], "stress_GPa": [-9.11, -4.33, 0.0, 3.88, 7.31], "volume_change_per_unit_strain": 1.39, "band_gap_eV": [7.374, 7.32, 7.238, 7.15, 7.062], "rise_of_the_valence_top_beyond_its_mean_slope_meV": [-2, 1, 0, 5, 11], "charge_-1": {"change_in_formation_energy_meV": [-119, -53, 0, 30, 42], "mean_distance_from_B_to_its_3_nearest_O_Å": [1.492, 1.498, 1.503, 1.507, 1.51], "mean_distance_from_N_to_its_1_nearest_B_Å": [1.539, 1.544, 1.548, 1.551, 1.555]}, "charge_-2": {"change_in_formation_energy_meV": [-112, -49, 0, 11, -4], "mean_distance_from_B_to_its_1_nearest_N_Å": [1.486, 1.491, 1.496, 1.5, 1.505], "mean_distance_from_N_to_its_1_nearest_B_Å": [1.486, 1.491, 1.496, 1.5, 1.505]}, "(-1/-2)_above_the_valence_band_eV": [3.553, 3.55, 3.546, 3.528, 3.5]}, "uniaxial_stress_along_[1 0 0]_unless_another_is_named": {"strain_%": [-1.0, 0.0, 1.0], "stress_GPa": [-4.05, 0.0, 3.74], "volume_change_per_unit_strain": 0.66, "band_gap_eV": [7.277, 7.238, 7.197], "charge_-1": {"direction": ["[1 0 0]", null, "[0 1 0]"], "change_in_formation_energy_meV": [-47, 0, -7], "mean_distance_from_B_to_its_3_nearest_O_Å": [1.5, 1.503, 1.504], "mean_distance_from_N_to_its_1_nearest_B_Å": [1.548, 1.548, 1.552]}, "charge_-2": {"direction": ["[1 0 0]", null, "[0 1 0]"], "change_in_formation_energy_meV": [-24, 0, 2], "mean_distance_from_B_to_its_1_nearest_N_Å": [1.495, 1.496, 1.499], "mean_distance_from_N_to_its_1_nearest_B_Å": [1.495, 1.496, 1.499]}, "(-1/-2)_above_the_valence_band_eV": [3.569, 3.546, 3.555]}}, "run_times": ["HSE06 relaxation and search for lower states of the perfect supercell, in the DFT code (180 atoms): 38 s on one H200.", "HSE06 relaxation and search for lower states, in the DFT code, 2 runs (180 atoms): 44 to 50 s each on one H100.", "HSE06 relaxations and searches for lower states under strain of the perfect supercell, in the DFT code, 4 runs (180 atoms): 69 to 143 s each on one H200.", "HSE06 relaxations and searches for lower states under strain, in the DFT code, 2 runs (180 atoms): 264 to 292 s each on one H100.", "DD-r²SCAN relaxation and search for lower states of the perfect supercell, in the DFT code (180 atoms): 55 s on one H200.", "DD-r²SCAN relaxation and search for lower states, in the DFT code, 2 runs (180 atoms): 62 to 63 s each on one H100.", "r²SCAN relaxation and search for lower states of the perfect supercell, in the DFT code (180 atoms): 201 s on 16 vCPUs (AMD EPYC).", "r²SCAN relaxation and search for lower states, in the DFT code, 2 runs (180 atoms): 275 to 310 s each on 16 vCPUs (AMD EPYC 9755)."]}